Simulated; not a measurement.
{"material": "Pna2₁ LiB₃O₅(100) on P2₁/m HfS₃(001)", "family": "junctions of semiconductors and insulators", "design": {"substrate": "HfS3", "film": "LiB3O5", "fit": 1}, "method": "One abrupt interface between two stoichiometric slabs in vacuum, at 0 K, with the film strained to the substrate. Indices are on the axes of each space group's standard setting. Each crystal was relaxed beforehand in r²SCAN+rVV10 in VASP. The learned potential PET-MAD ranked its faces and endings, and with D3 chose the arrangement, and but for magnetic metals and some other magnets set the film's thinning and inner displacements and each slab's far face, which DFT holds as they are. r²SCAN+rVV10 in our DFT code (PAW, 480 eV, dipole correction) relaxed up to 6 Å on each side of the interface, and the same atoms of each slab alone, for up to three pairs of endings. The values are those of the pair with the highest work of separation less the cost of its two cuts, which is the potential's less what the bare slabs gain in DFT. Band edges are those of the unstrained bulk crystals in HSE06, plus any spin–orbit shift from r²SCAN in VASP, lined up by the atoms' potentials in each slab's middle, and followed to the interface along any field there.", "check_against_measurements": {"summary": "The valence offsets were compared with published measurements on 103 pairs, whatever face was measured, and the conduction offsets on 40, many of them derived from measured gaps. They were 0.91 and 0.93 eV off (root mean square). Half of the valence offsets were within 0.38 eV, but 19 missed by over 1 eV, and the worst by 3.9 eV. Sorted afterwards, those with a face that is said to be made neutral by a partly filled plane, or with a warning of a field, did no better than predicting no change, and those with a gap of over 6 eV were about 1.2 eV off. The work and the dipole are unchecked. About a fifth of the library was added after this comparison: most of its magnets, ordered alloys and semimetals, every crystal of over 24 atoms, and those with Pr, Nd or a noble gas.", "properties": {"valence offset": {"bar": "missed, with a mean error in a change of 0.92 eV, against a bar of 0.35 and 1.76 for predicting no change", "least_change_taken_as_resolved": "0.95 eV"}, "conduction offset": {"bar": "missed, with a mean error in a change of 0.70 eV, against a bar of 0.35 and 1.42 for predicting no change", "least_change_taken_as_resolved": "0.95 eV"}}}, "warnings": ["Only those faces of LiB₃O₅ that have small cells were tried, so it may have one of lower energy.", "Nothing tests how far the two crystals would react in time, or whether this interface could be grown. Other faces, endings or oxygen contents can give very different values."], "caution": "Some of these results are doubtful; see the notes after them.", "substrate": {"formula": "HfS3", "space_group": "P2_1/m", "lattice_lengths_A": [5.096, 3.591, 8.996], "face": "(001)", "cells_in_the_ending": 1, "outer_planes_before_relaxing": "S₂, Hf at 1.6 Å, S at 2.5 Å", "on_the_relaxed_bare_face": "each element's outermost atom lies at a depth of 0.0 Å for S and 1.6 Å for Hf", "hse06_gap_eV": 1.94, "r2scan_rvv10_gap_without_spin_orbit_coupling_eV": 1.41, "spin_orbit_coupling_included": true, "bare_ionisation_energy_eV": 6.55, "bare_electron_affinity_eV": 4.61}, "film": {"formula": "LiB3O5", "space_group": "Pna2_1", "lattice_lengths_A": [8.302, 7.328, 5.168], "face": "(100)", "cells_in_the_ending": 1, "outer_planes_before_relaxing": "O, B at 0.4 Å, BO at 0.7 Å, LiO₂ at 1.2 Å (the cut goes through a plane of O₂, and leaves it partly filled, with O)", "on_the_relaxed_bare_face": "each element's outermost atom lies at a depth of 0.0 Å for O, 0.5 Å for B and 1.3 Å for Li", "note": "The lattice lengths are the unstrained crystal's, and the bare levels the strained film's.", "hse06_gap_eV": 8.42, "r2scan_rvv10_gap_without_spin_orbit_coupling_eV": 7.15, "spin_orbit_coupling_included": false, "bare_ionisation_energy_eV": 8.9, "bare_electron_affinity_eV": 0.48}, "fit": "1 cell of LiB₃O₅(100) on 2 of HfS₃(001), with [001] along [100], in 36.6 Å² and 138 atoms; the film is strained by −1.4% and −2.0% in the plane and +2.0% along its normal", "values": {"valence_offset_eV": -2.14, "conduction_offset_eV": 4.34, "work_of_separation_J_per_m2": 0.26, "shortest_distance_across_A": 3.1, "interface_dipole_eV": 0.21, "alignment": "straddling (type I), with the lower conduction edge in HfS₃ and the higher valence edge in HfS₃"}, "standard_errors": {"work_of_separation_J_per_m2": 0.03, "valence_offset_eV": 0.16, "conduction_offset_eV": 0.16, "interface_dipole_eV": 0.44, "shortest_distance_across_A": 0.27}, "definitions": {"valence_offset_eV": "The film's valence edge less the substrate's.", "conduction_offset_eV": "The film's conduction edge less the substrate's.", "work_of_separation_J_per_m2": "The energy to part the interface into two relaxed slabs, with the film still strained.", "shortest_distance_across_A": "The shortest distance between an atom of the substrate and one of the film.", "interface_dipole_eV": "How far joining raises the film's levels against the substrate's, from where a common vacuum level puts them.", "standard_errors": "Rough allowances for tied endings, a field in a slab, charge in r²SCAN's bands or a semimetal's gap on the k-mesh. They aren't statistical, and leave out the method's own error."}, "search": ["the learned potential PET-MAD, with D3's dispersion, relaxed 32 placings of 2 pairs of endings, and has a work of separation of 0.26 J/m² for this one", "HfS₃ ends, before relaxing and in one cell of its face, in S₂, Hf at 1.6 Å, S at 2.5 Å", "LiB₃O₅ ends, before relaxing and in one cell of its face, in O, B at 0.4 Å, BO at 0.7 Å, LiO₂ at 1.2 Å (the cut goes through a plane of O₂, and leaves it partly filled, with O)"], "other_endings": ["in the same DFT with LiB₃O₅ ending in LiO, B at 1.1 Å, O₂ at 1.6 Å, BO at 2.3 Å (the cut goes through a plane of LiO₂, and leaves it partly filled, with LiO), which ranks 0.05 J/m² behind: valence offset −2.47 eV, conduction offset +4.01 eV, dipole −0.68 eV and work of separation 0.20 J/m², with a bare ionisation energy of 8.34 eV for LiB₃O₅ and Li–S nearest across (its joined cell's furthest atom, of O, moved 0.85 Å; less sure, for a rearranged bare slab)", "another pair of endings ties with the first, in this ranking or in the potential's alone, so its values could have come first"], "bonding": "shortest distance across 3.10 Å (B–S, the film's atom first); contacts within 1.17 times their covalent radii and 0.7 Å of both atoms' shortest: none", "structure": {"cell_A": [[0.0, 5.096, 0.0], [-7.182, 0.0, 0.0], [0.0, 0.0, 60.48]], "symbols": "S S Hf S S Hf S S S S Hf S S Hf S S S S Hf S S Hf S S S S Hf S S Hf S S S S Hf S S Hf S S S S Hf S S Hf S S O B B O O O Li O B B O Li O O O B B O O B B O O O Li O B B O Li O O O B B O O B B O O O Li O B B O Li O O O B B O O B B O O O Li O B B O Li O O O B B O O B B O O O Li O B B O Li O O O B B O", "substrate_atoms": 48, "positions_from_the_learned_potential_A": [[-2.69, 4.94, 6.85], [-2.7, 1.92, 6.86], [-0.9, 0.88, 8.41], [-0.9, 3.43, 9.31], [-2.69, 0.87, 10.26], [-2.69, 3.42, 11.16], [-0.9, 2.38, 12.7], [-0.9, 4.45, 12.72], [-2.69, 1.02, 15.76], [-2.69, 3.1, 15.78], [-0.9, 2.05, 17.32], [-0.9, 4.6, 18.22], [-2.69, 2.05, 19.18], [-2.69, 4.6, 20.08], [-0.9, 3.56, 21.62], [-0.9, 0.54, 21.64], [-2.69, 2.2, 24.68], [-2.69, 4.28, 24.7], [-0.9, 3.23, 26.24], [-0.9, 0.69, 27.14], [-2.69, 3.23, 28.09], [-2.69, 0.68, 28.99], [-0.89, 4.72, 30.51], [-0.89, 1.69, 30.56], [-6.28, 4.94, 6.85], [-6.29, 1.92, 6.86], [-4.49, 0.88, 8.41], [-4.49, 3.43, 9.31], [-6.29, 0.87, 10.26], [-6.28, 3.42, 11.16], [-4.49, 2.38, 12.7], [-4.49, 4.45, 12.72], [-6.28, 1.02, 15.76], [-6.28, 3.1, 15.78], [-4.49, 2.05, 17.32], [-4.49, 4.6, 18.22], [-6.28, 2.05, 19.18], [-6.28, 4.6, 20.08], [-4.49, 3.56, 21.62], [-4.49, 0.54, 21.64], [-6.28, 2.2, 24.68], [-6.28, 4.28, 24.7], [-4.49, 3.23, 26.24], [-4.48, 0.68, 27.13], [-6.28, 3.23, 28.08], [-6.28, 0.68, 28.98], [-4.48, 4.75, 30.52], [-4.5, 1.73, 30.51], [-1.24, 0.55, 53.63], [-2.22, 4.95, 53.01], [-7.14, 0.31, 53.13], [-6.21, 1.17, 52.88], [-3.43, 0.48, 52.73], [-2.04, 3.7, 52.46], [-5.13, 4.74, 52.32], [-6.89, 4.06, 52.68], [-0.75, 3.48, 52.0], [-3.23, 1.31, 51.63], [-4.16, 2.27, 51.31], [-6.07, 1.9, 51.18], [-2.12, 1.15, 50.88], [-0.52, 2.86, 50.82], [-4.67, 4.31, 50.4], [-3.78, 3.28, 50.44], [-1.61, 2.24, 50.05], [-2.64, 3.24, 49.72], [-6.25, 0.7, 49.54], [-5.16, 4.88, 49.16], [-0.2, 0.69, 48.81], [-1.11, 1.7, 48.8], [-4.08, 0.56, 48.51], [-5.57, 3.83, 48.24], [-2.48, 4.57, 48.2], [-0.55, 4.74, 47.98], [-6.74, 3.85, 47.56], [-4.38, 1.33, 47.43], [-3.4, 2.24, 47.04], [-1.47, 1.99, 46.79], [-5.53, 1.25, 46.73], [-7.03, 3.07, 46.48], [-2.83, 4.29, 46.18], [-3.74, 3.28, 46.19], [-5.95, 2.32, 45.81], [-4.87, 3.26, 45.45], [-1.27, 0.71, 45.29], [-2.35, 4.87, 44.93], [-0.15, 0.73, 44.55], [-6.42, 1.74, 44.57], [-3.44, 0.52, 44.26], [-1.94, 3.8, 44.01], [-5.05, 4.54, 43.95], [-6.99, 4.79, 43.7], [-0.79, 3.88, 43.31], [-3.15, 1.3, 43.19], [-4.14, 2.19, 42.77], [-6.07, 2.01, 42.54], [-1.98, 1.28, 42.51], [-0.49, 3.1, 42.23], [-4.68, 4.25, 41.93], [-3.77, 3.24, 41.94], [-1.56, 2.33, 41.57], [-2.64, 3.26, 41.21], [-6.23, 0.71, 41.06], [-5.15, 4.88, 40.7], [-0.18, 0.69, 40.34], [-1.09, 1.7, 40.34], [-4.08, 0.56, 40.04], [-5.57, 3.83, 39.77], [-2.48, 4.57, 39.73], [-0.55, 4.74, 39.51], [-6.74, 3.85, 39.09], [-4.38, 1.33, 38.96], [-3.4, 2.24, 38.57], [-1.47, 1.99, 38.32], [-5.53, 1.25, 38.26], [-7.04, 3.07, 38.02], [-2.86, 4.3, 37.72], [-3.75, 3.27, 37.72], [-5.96, 2.32, 37.35], [-4.88, 3.24, 36.98], [-1.31, 0.7, 36.78], [-2.34, 4.8, 36.46], [-0.16, 0.74, 36.07], [-6.45, 1.76, 36.11], [-3.43, 0.3, 35.67], [-1.82, 3.69, 35.66], [-5.07, 4.43, 35.34], [-6.97, 4.81, 35.2], [-0.73, 3.85, 34.9], [-3.21, 0.92, 34.49], [-4.25, 1.51, 33.83], [-6.02, 2.16, 34.16], [-1.92, 1.14, 34.02], [-0.53, 3.03, 33.8], [-4.97, 3.7, 33.63], [-4.02, 2.86, 33.4], [-1.73, 2.4, 33.5], [-2.73, 3.14, 32.95]], "relaxed_positions_A": [[-2.69, 4.94, 6.85], [-2.7, 1.92, 6.86], [-0.9, 0.88, 8.41], [-0.9, 3.43, 9.31], [-2.69, 0.87, 10.26], [-2.69, 3.42, 11.16], [-0.9, 2.38, 12.7], [-0.9, 4.45, 12.72], [-2.69, 1.02, 15.76], [-2.69, 3.1, 15.78], [-0.9, 2.05, 17.32], [-0.9, 4.6, 18.22], [-2.69, 2.05, 19.18], [-2.69, 4.6, 20.08], [-0.9, 3.56, 21.62], [-0.9, 0.54, 21.64], [-2.69, 2.2, 24.68], [-2.69, 4.28, 24.7], [-0.9, 3.23, 26.24], [-0.9, 0.69, 27.15], [-2.69, 3.23, 28.1], [-2.69, 0.68, 29.0], [-0.89, 4.71, 30.52], [-0.89, 1.69, 30.6], [-6.28, 4.94, 6.85], [-6.29, 1.92, 6.86], [-4.49, 0.88, 8.41], [-4.49, 3.43, 9.31], [-6.29, 0.87, 10.26], [-6.28, 3.42, 11.16], [-4.49, 2.38, 12.7], [-4.49, 4.45, 12.72], [-6.28, 1.02, 15.76], [-6.28, 3.1, 15.78], [-4.49, 2.05, 17.32], [-4.49, 4.6, 18.22], [-6.28, 2.05, 19.18], [-6.28, 4.6, 20.08], [-4.49, 3.56, 21.62], [-4.49, 0.54, 21.64], [-6.28, 2.2, 24.68], [-6.28, 4.28, 24.7], [-4.49, 3.23, 26.24], [-4.48, 0.68, 27.14], [-6.28, 3.23, 28.1], [-6.28, 0.68, 29.0], [-4.48, 4.75, 30.54], [-4.5, 1.73, 30.54], [-1.24, 0.55, 53.63], [-2.23, 4.95, 53.01], [-7.14, 0.31, 53.13], [-6.21, 1.17, 52.88], [-3.43, 0.48, 52.73], [-2.04, 3.7, 52.46], [-5.13, 4.73, 52.32], [-6.89, 4.06, 52.68], [-0.75, 3.48, 52.0], [-3.23, 1.31, 51.63], [-4.17, 2.27, 51.31], [-6.07, 1.9, 51.18], [-2.13, 1.15, 50.88], [-0.52, 2.86, 50.82], [-4.68, 4.3, 50.4], [-3.79, 3.28, 50.44], [-1.61, 2.24, 50.05], [-2.64, 3.24, 49.72], [-6.25, 0.7, 49.54], [-5.16, 4.88, 49.16], [-0.2, 0.69, 48.81], [-1.11, 1.7, 48.8], [-4.08, 0.55, 48.51], [-5.57, 3.83, 48.24], [-2.48, 4.56, 48.2], [-0.55, 4.73, 47.98], [-6.74, 3.84, 47.56], [-4.38, 1.33, 47.43], [-3.4, 2.24, 47.04], [-1.47, 1.99, 46.79], [-5.53, 1.25, 46.73], [-7.04, 3.06, 46.48], [-2.83, 4.29, 46.18], [-3.74, 3.28, 46.19], [-5.95, 2.32, 45.81], [-4.87, 3.26, 45.45], [-1.27, 0.71, 45.29], [-2.36, 4.87, 44.93], [-0.15, 0.73, 44.55], [-6.42, 1.74, 44.57], [-3.44, 0.52, 44.26], [-1.94, 3.8, 44.01], [-5.06, 4.54, 43.95], [-6.99, 4.79, 43.7], [-0.79, 3.87, 43.31], [-3.15, 1.3, 43.19], [-4.14, 2.19, 42.77], [-6.07, 2.01, 42.54], [-1.98, 1.28, 42.51], [-0.49, 3.1, 42.23], [-4.68, 4.25, 41.93], [-3.78, 3.24, 41.94], [-1.56, 2.33, 41.57], [-2.64, 3.26, 41.21], [-6.23, 0.71, 41.06], [-5.15, 4.87, 40.7], [-0.19, 0.69, 40.34], [-1.09, 1.7, 40.35], [-4.08, 0.55, 40.04], [-5.57, 3.83, 39.77], [-2.48, 4.56, 39.73], [-0.55, 4.73, 39.51], [-6.74, 3.84, 39.09], [-4.38, 1.33, 38.96], [-3.4, 2.24, 38.57], [-1.47, 1.99, 38.32], [-5.53, 1.25, 38.26], [-7.04, 3.07, 38.02], [-2.86, 4.3, 37.72], [-3.75, 3.28, 37.72], [-5.96, 2.32, 37.35], [-4.88, 3.25, 36.98], [-1.31, 0.71, 36.79], [-2.34, 4.8, 36.46], [-0.16, 0.74, 36.07], [-6.44, 1.76, 36.1], [-3.43, 0.31, 35.67], [-1.82, 3.7, 35.66], [-5.07, 4.44, 35.36], [-6.98, 4.82, 35.19], [-0.73, 3.85, 34.9], [-3.21, 0.92, 34.49], [-4.26, 1.51, 33.84], [-6.03, 2.15, 34.16], [-1.93, 1.13, 34.0], [-0.53, 3.02, 33.81], [-4.98, 3.71, 33.65], [-4.03, 2.87, 33.41], [-1.74, 2.4, 33.5], [-2.73, 3.15, 32.96]], "largest_force_eV_per_A": 0.027}, "notes_on_the_results": {"warnings": ["LiB₃O₅'s bare levels, and so the dipole, are those of its partly filled plane, and may be far from a real surface's. So may the line-up, where the crystals hardly bond."]}, "run_times": ["structure search with the learned potential PET-MAD and D3 (138 atoms): 552 s on 16 vCPUs (AMD EPYC).", "r²SCAN+rVV10 potentials and edges of a bulk crystal in our DFT code, 2 runs (8 to 36 atoms): 7 to 8 s each on 16 vCPUs (AMD EPYC, Intel Xeon).", "HSE06 band edges of a bulk crystal in our DFT code (8 atoms): 13 s on 16 vCPUs (Intel Xeon).", "HSE06 band edges of a bulk crystal in our DFT code (36 atoms): 11 s on 60 vCPUs (AMD EPYC).", "r²SCAN+rVV10 relaxation of a slab in our DFT code, 5 runs (48 to 138 atoms): 45 to 121 s each on 16 vCPUs (AMD EPYC, Intel Xeon).", "r²SCAN+rVV10 single point of a slab in our DFT code, 5 runs (48 to 138 atoms): 26 to 122 s each on 16 vCPUs (AMD EPYC)."]}